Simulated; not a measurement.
{"formula": "Ti2W3", "space_group": "R-3m", "property": "magnetic ground state among collinear orders", "method": {"name": "r²SCAN", "program": "dft", "known_error": "On metals with no moment on V to Ni or in an f shell in our tests, it told rightly whether a magnet has a net moment or is an antiferromagnet in 4 of 7, gave moments to 7 of 18 that have no magnetic order, and made weak magnets' moments several times too large. Its competing phases and elements may have used any of our builds. Put on one zero, their energies agreed within 0.13 meV per atom in nine of ten, but about one magnetic run in fifty ended in another state."}, "notes": ["The moments are spins alone, and a site's is that within a sphere whose radius is about 0.4 of its atom's shortest bond.", "The values with spin–orbit coupling rest on a further run, with no atom moved and the spins started along c. All the others leave it out.", "The polarisation is averaged over about 0.1 eV."], "caution": "Some of these results are doubtful; see the notes after them.", "values": {"magnetic_order": "ferromagnetic", "kind_of_order_is_decided_in_this_method": false, "net_moment_μB_per_formula_unit": 0.5, "magnetisation_T": 0.073, "site_moments_μB": {"Ti": 0.2}, "spin_polarisation_at_fermi_level_percent": 6, "with_spin_orbit": {"sizes_of_spin_moments_μB": {"Ti": 0.16}, "net_spin_moment_μB_per_formula_unit": 0.41}, "without_it_on_the_same_k_points": {"sizes_of_spin_moments_μB": {"Ti": 0.16}, "net_spin_moment_μB_per_formula_unit": 0.41}, "list_of_orders": [{"order": "parallel spins", "energy_meV_per_magnetic_atom": 0}, {"order": "no moments", "energy_meV_per_magnetic_atom": 1.3}]}, "structure": {"cell": {"a": 4.486, "c": 13.731}, "sites": [["Ti", "6c", 0, 0, 0.203], ["W", "3a", 0, 0, 0], ["W", "6c", 0, 0, 0.4033]], "relaxed_in": "r²SCAN", "starting_structure": "a guess, made by putting other elements into another crystal's structure, and relaxing or resizing it with learned potentials"}, "ground_state": {"method": "r²SCAN", "program": "dft", "energy_above_hull_meV_per_atom": 23}, "notes_on_the_results": {"notes": ["By their coarse meshes of k-points, the list's energies can be several meV off.", "The magnetic order is undecided, since the lowest states are too close to rank with confidence. One of them has no moments, and the values are for another. DFT often gives a metal weak moments that the real one lacks, so this one's may not be real.", "No state is clearly lower than this one, of those found from nine collinear starts. The list's distances and energies, per Ti, are from rougher runs with fewer k-points, on the structure relaxed from parallel spins. With the full k-points, and relaxed only where that promised a gain, the best other state lies 1.3 meV per Ti higher. One rougher run, whose opposed spins are slight within the atomic spheres, ended 0.6 meV per Ti above parallel spins, and isn't counted among the other states."]}}